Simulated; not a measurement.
{"series": "Adsorption of the radicals CH3, NH2, OH and F on α-cristobalite SiO₂(101) with 4.9 OCH₃ per nm²", "what_changes": "the element", "about": "These values are gathered from the members' own records, and the series may have further members that aren't given here. A pair of members is compared in the methods that have both. The methods disagree on it if two put it in opposite orders, each by more than any stated margin, and it's otherwise too close to tell if one is within that margin. Signs are counted likewise. A percentage is null where the mean size is within the margin. Agreement between methods doesn't show that they're right.", "quantities": [{"quantity": "adsorption energy, in eV", "methods_and_checks": ["Plane-wave PAW DFT, with one adsorbate in a periodic slab's cell. A learned potential proposed the poses, r²SCAN+rVV10 relaxed the best, and the other functionals took its lowest structure, which they relaxed again on metals and left as it was elsewhere, so another form may be lower in them. Each value is for the lowest structure found in which the adsorbate stays whole, counted from the clean slab and the free adsorbate, and is negative for binding. A member that reacted in every start, or in effect in its lowest structure, is missing. Reactions weren't searched for and no barrier was calculated, so a member with no remark on a lower product may be only metastable too. Members can also differ in their cell, as each one's coverage shows, and unlike surfaces in their slab's thickness and in how fully they're ended."], "members": [{"member": "NH2", "note": "0.6 per nm²; hydrogen-bonded; the search also met a lower product of a reaction, at -1.10 eV in r²SCAN+rVV10; its class is unchecked against measurements", "r²SCAN+rVV10": -0.33, "rev-vdW-DF2": -0.26, "RPBE-D3": -0.29, "HSE06-D3": -0.27, "ωB97M-V": -0.31}, {"member": "OH", "note": "0.6 per nm²; O bonded to the surface's Si at 1.82 Å; the search also met a lower product of a reaction, at -1.37 eV in r²SCAN+rVV10; its class is unchecked against measurements", "r²SCAN+rVV10": -0.31, "rev-vdW-DF2": -0.48, "RPBE-D3": -0.22, "HSE06-D3": 0.0, "ωB97M-V": 0.11}, {"member": "F", "note": "0.6 per nm²; F bonded to the surface's Si at 1.66 Å; the search also met a lower product of a reaction, at -2.22 eV in r²SCAN+rVV10; its class is unchecked against measurements; its own record has a doubt", "r²SCAN+rVV10": -1.44, "rev-vdW-DF2": -1.65, "RPBE-D3": -1.31, "HSE06-D3": -1.0, "ωB97M-V": -0.93}], "agreement": {"margin": 0.05, "all methods": {"on_each_member's_sign": {"agree": 2, "disagree": 1}, "on_each_pair's_order": {"agree": 2, "disagree": 1}}, "rev-vdW-DF2 against r²SCAN+rVV10": {"on_each_member's_sign": {"agree": 3, "disagree": 0}, "on_each_pair's_order": {"agree": 2, "disagree": 0, "too_close_to_tell": 1}, "mean_difference": -0.103, "mean_absolute_difference_as_percent_of_the_mean_size": 21.6, "mean_absolute_difference_in_changes_between_members_as_percent_of_their_mean_size": 24.8}, "RPBE-D3 against r²SCAN+rVV10": {"on_each_member's_sign": {"agree": 3, "disagree": 0}, "on_each_pair's_order": {"agree": 2, "disagree": 0, "too_close_to_tell": 1}, "mean_difference": 0.0867, "mean_absolute_difference_as_percent_of_the_mean_size": 12.5, "mean_absolute_difference_in_changes_between_members_as_percent_of_their_mean_size": 8.0}, "HSE06-D3 against r²SCAN+rVV10": {"on_each_member's_sign": {"agree": 2, "disagree": 0, "too_close_to_tell": 1}, "on_each_pair's_order": {"agree": 2, "disagree": 0, "too_close_to_tell": 1}, "mean_difference": 0.27, "mean_absolute_difference_as_percent_of_the_mean_size": 38.9, "mean_absolute_difference_in_changes_between_members_as_percent_of_their_mean_size": 33.6}, "ωB97M-V against r²SCAN+rVV10": {"on_each_member's_sign": {"agree": 2, "disagree": 1}, "on_each_pair's_order": {"agree": 2, "disagree": 0, "too_close_to_tell": 1}, "mean_difference": 0.317, "mean_absolute_difference_as_percent_of_the_mean_size": 45.7, "mean_absolute_difference_in_changes_between_members_as_percent_of_their_mean_size": 43.4}}}]}